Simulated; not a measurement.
{"property": "binding of a point defect to a dislocation", "host": "Al", "host_structure": "fcc", "dislocation": "1/2⟨110⟩ edge dislocation", "burgers_vector": "1/2⟨110⟩, 2.84 Å long", "line": "⟨112⟩", "glide_plane": "{111}", "defect": "Ir in place of Al", "series": ["Substitutes for Al, and its vacancy, at the 1/2⟨110⟩ edge dislocation in Al, by defect", "Ir in place of Al at the dislocations of Al, by dislocation", "Substitutional Ir at the 1/2⟨110⟩ edge dislocation in fcc elements, by host"], "definition": "The defect's energy in the perfect crystal less that at its best place found at the core, each over the same cell without it, so that a positive value means attraction. The defect is defined by the atoms added and removed, and may take any shape.", "cell": "A periodic cell of 744 atoms, 9.8 Å long along the line, has two straight dislocations of opposite sign. Each lies 25 Å from the nearest other, and the cell was strained to cancel its mean normal stresses across the line, which leaves shear stresses of up to 0.4 GPa. Like dislocations repeat every 44 Å on a glide plane, which makes a split or spread core narrower than a lone one. One dislocation takes the defect.", "method": "Plane-wave PAW DFT in our DFT code, at 0 K, with no vibrations or spin–orbit coupling. Every run has a cutoff of 330 eV (the middle of its fade, and below the program's default for many elements) and Gaussian smearing of 0.25 eV. PBEsol relaxed the structures, at its own lattice. The values in r²SCAN and RPBE are single points on those, scaled to each one's own volume. Each supercell's energy follows our DFT code's search for lower electronic states, magnetic ones included. The reference is a perfect supercell of 288 atoms with the same length along the line. Forces are under 0.02 eV/Å, with the atoms over 11 Å across the line from the defect held, on a 1×1×2 k-mesh that is shifted by a quarter step. Half-shifted meshes of 2×2×7 and 3×3×7 in the two cells, run from the same moments with no new search, change PBEsol's binding by -0.05 eV, which is added to each method's value. They also decide between places within 0.08 eV.", "search": "At the core the learned potential PET-MAD made 45 relaxations, from unlike sites and from random leaps. DFT relaxed 6 structures: the lowest of those and some sites picked for their strain or bonding. The perfect crystal was searched likewise, with 1 in DFT.", "known_errors": "This kind of calculation narrowly missed its check against measurements. r²SCAN gave 9 of 13 bindings within a factor of 1.5 (median error 18%), while H in Al, N in Fe, O in Ta and Ag in Al were 36 to 70% too weak. Differences between like cases had 13 of 16 signs right, but a median error of 53%, where 50% was allowed. That covers only the hosts Al, Fe, Ni, Cu, Ag, Ta and W. In a test with embedded-atom potentials, this cell bound a vacancy 16% more strongly in Al and 26% more strongly in Cu than a cell over twice as wide. In 5 DFT repeats, a line at least half as long again changed the binding by 0.015 eV (3%) on average. In 11 random cases, a search twice as wide and from another seed changed none by over 0.03 eV (3%). On nine bindings in Al, Cu, Mo and W, eight of them in smaller cells, r²SCAN in VASP differed by 0.012 eV (2%) on average, and by at most 0.035 eV (9%). On 27 in Al, Nb and Ta it differed by 0.029 eV (4%) on average, and most for Fe, whose moments differed too: by 0.12 eV (14%) in Ta, and by 0.23 eV in Nb, where our DFT code found no binding. In 58 tests of r²SCAN, PBEsol and RPBE on small cells, these settings gave forces within 0.5% of those at 600 eV with the default cores.", "binding_energy_eV": {"PBEsol": 0.29, "r²SCAN": 0.28, "RPBE": 0.29}, "agreement": "All find attraction. They span 0.01 eV, or 3% of their mean size.", "second_code": {"about": "r²SCAN single points on the same structures and k-points, in VASP at 520 eV with its own PAW files and from the same starting moments, without the finer meshes' correction.", "binding_eV": {"VASP": 0.34, "our DFT code": 0.33}}, "by_place": {"about": "PBEsol's binding at each unlike place that it relaxed, on the relaxations' mesh, plus the finer meshes' change of the best place's binding. So the other rows can be 0.1 eV off.", "columns": ["x from the core's middle (Å)", "y", "the clean site's volume (% over the crystal's)", "nearest atoms", "binding (eV)"], "rows": [[-3.4, -1.1, -2.0, "11 Al at 2.61–2.83 Å", 0.29], [-4.8, -1.1, -1.8, "11 Al at 2.61–2.83 Å", 0.28], [4.6, -1.1, -1.9, "11 Al at 2.61–2.82 Å", 0.28], [3.3, -3.4, -2.4, "12 Al at 2.66–2.91 Å", 0.06], [3.4, -12.7, 0.0, "12 Al at 2.75–2.79 Å", 0.02, "between the dislocations"], [-3.1, 1.4, 8.0, "11 Al at 2.59–3.01 Å", -0.24]]}, "structures_in_PBEsol": {"about": "Of the main states. Atoms are given in Å from the guest, with z along the line, and at the core y normal to {111}. The crystal's nearest neighbours are 2.84 Å apart. A Löwdin charge depends on its basis, and suits only a comparison of the two places.", "clean_core": {"atoms_unlike_the_crystal's_by_common_neighbour_analysis_in_4.92_ang_of_line": {"hcp": 7, "other": 8}}, "at_the_core": {"ang_from_the_core's_middle": 3.6, "side": "the extra half-plane's (compressed)", "clean_site's_Voronoi_volume_percent_over_the_crystal's": -2.0, "nearest_atoms": "11 Al at 2.61–2.83 Å", "ang_off_its_site": 0.15, "host_atoms_that_moved_over_0.3_bonds": 0, "Lowdin_charge_e": 0.26, "moment_added_to_the_cell_muB": 0.0, "atoms": ["Ir 0.00 0.00 0.00", "Al 2.60 0.20 -0.10", "Al -2.60 0.32 0.08", "Al 1.31 0.19 2.29", "Al -1.43 -2.10 -0.74", "Al 1.28 -2.20 -0.77", "Al -1.28 0.25 -2.33", "Al -0.63 2.40 1.06", "Al -0.07 -2.16 1.66", "Al 0.83 2.37 -1.23", "Al -1.33 0.14 2.47", "Al 1.32 0.04 -2.51", "Al -2.26 2.66 -1.47", "Al 2.67 -2.27 1.68", "Al 2.64 2.55 1.32", "Al -2.84 -2.10 1.74", "Al -0.09 -2.23 -3.27"]}, "in_the_perfect_crystal": {"nearest_atoms": "12 Al at 2.76–2.77 Å", "ang_off_its_site": 0.0, "host_atoms_that_moved_over_0.3_bonds": 0, "Lowdin_charge_e": 0.28, "moment_added_to_the_cell_muB": 0.0, "atoms": ["Ir 0.00 0.00 0.00", "Al 2.76 0.00 0.00", "Al 0.00 -2.25 1.60", "Al -2.76 0.00 0.00", "Al 0.00 2.26 -1.60", "Al -1.38 -2.26 -0.80", "Al 1.38 2.26 0.80", "Al 1.38 -2.26 -0.80", "Al -1.38 2.26 0.80", "Al 1.38 0.00 2.40", "Al -1.38 0.00 -2.40", "Al 1.38 0.00 -2.41", "Al -1.38 0.00 2.41", "Al 2.86 -2.33 1.65", "Al -2.86 2.33 -1.65", "Al -2.86 -2.33 1.65", "Al 2.86 2.33 -1.65", "Al 0.00 -2.32 -3.32", "Al 0.00 2.32 3.32"]}}, "run_times": ["PBEsol relaxation of the host alone in the dipole's cell, with a search for lower electronic states, in our DFT code (744 atoms): 41 s on one H100.", "a search of a defect's sites and shapes, with the learned potential PET-MAD, 2 runs (288 to 744 atoms): 105 to 173 s each on 16 vCPUs (AMD EPYC, Intel Xeon).", "PBEsol relaxation of the defect in the dipole's cell, with a search for lower electronic states, in our DFT code, 6 runs (744 atoms): 48 to 58 s each on one H100.", "PBEsol single point of the host alone in the dipole's cell, on a finer mesh, in our DFT code (744 atoms): 31 s on one H100.", "PBEsol single point of the defect in the dipole's cell, on a finer mesh, in our DFT code, 3 runs (744 atoms): 35 s each on one H100.", "r²SCAN single point of the defect in the dipole's cell, with a search for lower electronic states, in our DFT code (744 atoms): 59 s on one H100.", "r²SCAN single point of the host alone in the dipole's cell, with a search for lower electronic states, in our DFT code (744 atoms): 47 s on one H100.", "RPBE single point of the defect in the dipole's cell, with a search for lower electronic states, in our DFT code (744 atoms): 39 s on one H100.", "RPBE single point of the host alone in the dipole's cell, with a search for lower electronic states, in our DFT code (744 atoms): 30 s on one H200.", "PBEsol relaxation of the host alone in the perfect supercell, with a search for lower electronic states, in our DFT code (288 atoms): 209 s on 8 vCPUs (AMD EPYC).", "PBEsol relaxation of the defect in the perfect supercell, with a search for lower electronic states, in our DFT code (288 atoms): 15 s on one H100.", "PBEsol single point of the host alone in the perfect supercell, on a finer mesh, in our DFT code (288 atoms): 161 s on 32 vCPUs (AMD EPYC).", "PBEsol single point of the defect in the perfect supercell, on a finer mesh, in our DFT code (288 atoms): 14 s on one H100.", "r²SCAN single point of the defect in the perfect supercell, with a search for lower electronic states, in our DFT code (288 atoms): 15 s on one H100.", "r²SCAN single point of the host alone in the perfect supercell, with a search for lower electronic states, in our DFT code (288 atoms): 309 s on 8 vCPUs (AMD EPYC).", "RPBE single point of the defect in the perfect supercell, with a search for lower electronic states, in our DFT code (288 atoms): 11 s on one H100.", "RPBE single point of the host alone in the perfect supercell, with a search for lower electronic states, in our DFT code (288 atoms): 231 s on 8 vCPUs (AMD EPYC)."]}